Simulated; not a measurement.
{"what": "the In 3d XPS line, atom by atom", "series": ["the In 3d line in this stack, by the atom's bonds and depth, with typical atoms of the commonest and the most unlike bondings"], "stack": "In₀.₅Ga₀.₅P on GaAs(001)", "model": "The clean cell has 192 atoms and is 11.3 × 11.3 Å in the plane. It repeats 18 Å of GaAs and 16 Å of In₀.₅Ga₀.₅P, with no vacuum. The cell is a coherent (001) superlattice of 18 Å of GaAs and 16 Å of In₀.₅Ga₀.₅P, with GaAs's r²SCAN lattice constant in the plane (a = 5.668 Å). The In₀.₅Ga₀.₅P is compressed by 0.2%. An alloy is ordered, so that each site's four neighbours have their sublattice's mean composition, and its band edges differ somewhat from a random one's. Both interfaces have Ga–P bonds. It was built from the ideal lattices, and r²SCAN relaxed its atoms and its period.", "method": "XPS binding energies by ΔSCF in VASP 6.6.1, with plane waves to 420 eV and PAW potentials, in the screened hybrid HSE06, the meta-GGA r²SCAN and the GGA PBEsol, each self-consistent. A binding energy is the total energy with one core electron taken from one atom, less the ground state's, with the atoms held. The valence electrons relax about the hole. The hole is spherical and has no spin, and the other core electrons are frozen, so there are no multiplets, spin–orbit splittings, satellites or widths. The structures were relaxed beforehand in our DFT code's HSE06. The runs have the one k-point (¼, ¼, ¼). The electron leaves the cell, and the hole's periodic images are removed by this study's own solution of Komsa and Pasquarello's model, with the layers' calculated optical permittivities. That leaves a lone hole at its nearest interface, with the thick layer on each side going on for ever, and with any layer of under 8.5 Å between them as it is. No layer has free carriers. The PAW files are As_GW, Ga_d, In_d and P_GW. VASP's warning from BRMIX comes once, as a charged cell's run starts from neutral atoms' densities, and is harmless there. Where mixing didn't settle, a run went on by direct minimisation, and any error from FEXCP is that first try's.", "known_errors": "Against measurements, this study's HSE06 values (r²SCAN's at metals) were off on average by 0.32 eV (28.4%) in 55 shifts of atoms at interfaces or defects (with the right sign in 50 of the 51 of 0.3 eV or more), 0.33 eV (12.1%) in 16 shifts between layers (with the right sign in 16 of the 16 of 0.3 eV or more) and 0.42 eV (42% of a typical shift of 1 eV) in 38 lines counted from another element's or from a metal's Fermi level. Our marks are 25% with nine right signs in ten for each of the first two groups, and 0.5 eV for the third. By those, the first misses. Without GeO₂'s values, whose miss led us to change Ge's PAW file, the first group was 0.29 eV (26.6%) off, and the first misses. 49 more measured values have no calculated one. A measured peak's assignment to a bonding is itself often inferred, and some were measured on another shell, as Ga's and Ge's 3d. Of the shifts in the first two groups, In's 2 were 0.20 eV (41%) off, too small. As a test of the frozen core, HSE06's shifts between gas molecules were set against all-electron ΔSCF in PySCF: In 3d was, in one shift, within 0.01 eV (1%). In r²SCAN, a cell of twice the area moved six shifts in three clean stacks by up to 0.04 eV (4% of a shift of 1 eV), and a 4 × 4 mesh of k-points by up to 0.01. A shift between two layers includes this model's interface dipole. Its error can only be judged from the band offsets, which have the functional's own error too.", "conventions": "A shift is positive where the binding energy is higher, and counts from a layer's mean line in the clean stack: In 3d from that of the In₀.₅Ga₀.₅P. A mean line is that of the layer's regular inner atoms, with their mean initial state and the mean screening of up to three of them. A shift's initial-state part is that of the core's Kohn–Sham level in the ground state, and its final-state part is the rest, which comes from how the hole is screened. Each binding energy is calculated as a difference from the same line in a gas. A shift uses no measured value. The valence edge of GaAs is its bulk's, at the layer's middle in the clean stack, in each functional's own bands, and a crystal's includes spin–orbit coupling. Its distance from this cell's last filled level is our DFT code's, with r²SCAN's for PBEsol. A measurement from the Fermi level is higher by that level's height over the edge. An IAO charge is an atom's charge in our DFT code's intrinsic atomic orbitals, in HSE06, without the hole. Atoms keep their numbers in the clean stack. A depth counts from the plane that divides two layers, which an interface's own atoms can lie on either side of. Interface 1 is the (001) interface of GaAs under In₀.₅Ga₀.₅P. Interface 2 is the (001) interface of In₀.₅Ga₀.₅P under GaAs.", "mean_lines": [{"line": "In 3d", "layer": "In₀.₅Ga₀.₅P", "inner_atoms": 12, "of_which_a_hole_counts_in_the_mean": 1, "shift_eV": "the zero", "In 3d binding energy from the valence edge of GaAs, less that of gaseous InCl₃ from the vacuum, eV": {"HSE06": -9.44, "r²SCAN": -9.21, "PBEsol": -8.95}, "standard_deviation_of_their_initial_state_shifts_in_PBEsol_eV": 0.01, "slope_of_the_layer's_initial_state_shifts_along_z_in_PBEsol_eV_per_nm": 0.0, "part of the line that is screening by the other layers, in the continuum model, eV": 0.0}], "atoms_with_a_hole": [{"atom": "In145", "place": "7.7 Å into the In₀.₅Ga₀.₅P from interface 2", "bonds_angstrom": {"P153": 2.523, "P159": 2.523, "P137": 2.525, "P143": 2.525}, "iao_charge": 0.3, "In 3d shift, eV": {"HSE06": -0.01, "r²SCAN": -0.01, "PBEsol": -0.01}, "parts_of_PBEsol's_shift_eV": {"initial_state": -0.01, "final_state": 0.0}}, {"atom": "In177", "place": "2.1 Å into the In₀.₅Ga₀.₅P from interface 2", "bonds_angstrom": {"P169": 2.527, "P175": 2.527, "P185": 2.529, "P191": 2.529}, "iao_charge": 0.3, "In 3d shift, eV": {"HSE06": -0.01, "r²SCAN": -0.01, "PBEsol": -0.01}, "parts_of_PBEsol's_shift_eV": {"initial_state": 0.0, "final_state": -0.01}}], "agreement_of_the_functionals_on_those_shifts": {"margin": 0.1, "all methods": {"on_each_atom's_sign": {"agree": 0, "disagree": 0, "too_close_to_tell": 2}, "on_each_pair's_order": {"agree": 0, "disagree": 0, "too_close_to_tell": 1}}, "r²SCAN against HSE06": {"on_each_atom's_sign": {"agree": 0, "disagree": 0, "too_close_to_tell": 2}, "on_each_pair's_order": {"agree": 0, "disagree": 0, "too_close_to_tell": 1}, "mean_difference": 0.0, "mean_absolute_difference_as_percent_of_the_mean_size": null, "mean_absolute_difference_in_changes_between_atoms_as_percent_of_their_mean_size": null}, "PBEsol against HSE06": {"on_each_atom's_sign": {"agree": 0, "disagree": 0, "too_close_to_tell": 2}, "on_each_pair's_order": {"agree": 0, "disagree": 0, "too_close_to_tell": 1}, "mean_difference": 0.0, "mean_absolute_difference_as_percent_of_the_mean_size": null, "mean_absolute_difference_in_changes_between_atoms_as_percent_of_their_mean_size": null}}, "PBEsol's initial-state shifts of all the In atoms, with no hole": [{"layer": "In₀.₅Ga₀.₅P", "bonded_to": "four P", "atoms": 20, "mean_eV": 0.0, "range_eV": [-0.01, 0.01]}], "median minutes for one hole on 32 CPUs, with each functional starting from the last one's orbitals": {"PBEsol": 6.9, "r²SCAN": 6.5, "HSE06": 36.5}, "run_times": ["single points of the ground state in VASP, in PBEsol, then r²SCAN, then HSE06 (192 atoms): 3,134 s on 32 vCPUs (AMD EPYC).", "single points with a core hole in VASP, in PBEsol, then r²SCAN, then HSE06, 2 runs (192 atoms): 2,960 to 3,030 s each on 32 vCPUs (AMD EPYC)."]}